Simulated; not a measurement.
{"series": "Single impacts of Ar on bare TiN(100), along the normal, aimed at a point 0.1 Å from the highest atom, which is N", "what_changes": "the impact's energy", "about": "These values are gathered from the members' own records, and the series may have further members that aren't given here. A pair of members is compared in the methods that have both. The methods disagree on it if two put it in opposite orders, each by more than any stated margin, and it's otherwise too close to tell if one is within that margin. Signs are counted likewise. A percentage is null where the mean size is within the margin. Agreement between methods doesn't show that they're right.", "quantities": [{"quantity": "the share of its energy that the projectile takes away, in %", "methods_and_checks": ["Each value is from one trajectory of a neutral atom into a slab at rest, by Born–Oppenheimer dynamics in VASP in the functional that is named. It hasn't been checked against measurements. The periodic cells are small, which can change what leaves and the damage. Such cells were tested against much larger ones with Ar, on a learned potential. Where either cell lost an atom off its top, both lost as many in about 70%. The counts of broken bonds differed by 28% of their mean. Bonds are judged by distance."], "members": [{"member": "15 eV", "note": "In r²SCAN: The Ar is reflected, and keeps 4.85 eV (32.3% of its energy). Nothing else leaves within 204 fs. No bond is left broken or new.", "r²SCAN": 32.3}, {"member": "25 eV", "note": "In r²SCAN: The Ar is reflected, and keeps 4.41 eV (17.6% of its energy). Nothing else leaves within 238 fs. No bond is left broken or new.", "r²SCAN": 17.6}, {"member": "35 eV", "note": "In r²SCAN: The Ar is reflected, and keeps 7.25 eV (20.7% of its energy). Nothing else leaves within 230 fs. No bond is left broken or new.", "r²SCAN": 20.7}, {"member": "50 eV", "note": "In r²SCAN: The Ar is reflected, and keeps 6.21 eV (12.4% of its energy). Nothing else leaves within 531 fs. No bond is left broken or new.", "r²SCAN": 12.4}, {"member": "75 eV", "note": "In r²SCAN: The Ar is reflected, and keeps 3.24 eV (4.3% of its energy). Nothing else leaves within 684 fs. Once relaxed, atoms of the slab that have moved by over 1 Å: 2 Ti and 1 N (the deepest began 4.3 Å beneath the host's top), of which 2 took a like atom's place. The furthest move is 2.98 Å. Bonds between its remaining atoms that are broken: 10 Ti–N. New ones: 7 Ti–N and 1 N–N (1.45 to 2.17 Å).", "r²SCAN": 4.3}]}, {"quantity": "the projectile's greatest depth beneath the host's highest atom, in Å", "methods_and_checks": ["Each value is from one trajectory of a neutral atom into a slab at rest, by Born–Oppenheimer dynamics in VASP in the functional that is named. It hasn't been checked against measurements."], "members": [{"member": "15 eV", "r²SCAN": -1.02}, {"member": "25 eV", "r²SCAN": -0.68}, {"member": "35 eV", "r²SCAN": -0.33}, {"member": "50 eV", "r²SCAN": 0.08}, {"member": "75 eV", "r²SCAN": 1.39}]}, {"quantity": "the greatest kinetic energy of any of the slab's atoms, in eV", "methods_and_checks": ["Each value is from one trajectory of a neutral atom into a slab at rest, by Born–Oppenheimer dynamics in VASP in the functional that is named. It hasn't been checked against measurements."], "members": [{"member": "15 eV", "r²SCAN": 3.4}, {"member": "25 eV", "r²SCAN": 6.82}, {"member": "35 eV", "r²SCAN": 10.01}, {"member": "50 eV", "r²SCAN": 16.21}, {"member": "75 eV", "r²SCAN": 29.05}]}, {"quantity": "the potential energy at the step with the greatest force on the projectile, in eV", "methods_and_checks": ["Single points in VASP on structures from one r²SCAN trajectory for each member, counted from the slab at rest and the projectile far away. All the methods share those structures, and what an impact leaves is partly chance, so their agreement doesn't make a jump between members a trend. No such energy has been checked against a measurement."], "members": [{"member": "15 eV", "r²SCAN": 10.09, "r²SCAN+rVV10": 9.86, "PBEsol": 9.3, "RPBE": 10.63}, {"member": "25 eV", "r²SCAN": 9.95, "r²SCAN+rVV10": 9.75, "PBEsol": 9.25, "RPBE": 10.4}, {"member": "35 eV", "r²SCAN": 17.77, "r²SCAN+rVV10": 17.55, "PBEsol": 16.72, "RPBE": 18.35}, {"member": "50 eV", "r²SCAN": 20.25, "r²SCAN+rVV10": 20.03, "PBEsol": 18.99, "RPBE": 20.79}, {"member": "75 eV", "r²SCAN": 25.73, "r²SCAN+rVV10": 25.51, "PBEsol": 24.47, "RPBE": 26.35}], "agreement": {"margin": 0.2, "all methods": {"on_each_member's_sign": {"agree": 5, "disagree": 0}, "on_each_pair's_order": {"agree": 9, "disagree": 0, "too_close_to_tell": 1}}, "r²SCAN+rVV10 against r²SCAN": {"on_each_member's_sign": {"agree": 5, "disagree": 0}, "on_each_pair's_order": {"agree": 9, "disagree": 0, "too_close_to_tell": 1}, "mean_difference": -0.218, "mean_absolute_difference_as_percent_of_the_mean_size": 1.3, "mean_absolute_difference_in_changes_between_members_as_percent_of_their_mean_size": 0.1}, "PBEsol against r²SCAN": {"on_each_member's_sign": {"agree": 5, "disagree": 0}, "on_each_pair's_order": {"agree": 9, "disagree": 0, "too_close_to_tell": 1}, "mean_difference": -1.01, "mean_absolute_difference_as_percent_of_the_mean_size": 6.0, "mean_absolute_difference_in_changes_between_members_as_percent_of_their_mean_size": 3.8}, "RPBE against r²SCAN": {"on_each_member's_sign": {"agree": 5, "disagree": 0}, "on_each_pair's_order": {"agree": 9, "disagree": 0, "too_close_to_tell": 1}, "mean_difference": 0.546, "mean_absolute_difference_as_percent_of_the_mean_size": 3.3, "mean_absolute_difference_in_changes_between_members_as_percent_of_their_mean_size": 0.9}}}]}